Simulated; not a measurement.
{"formula": "LiCmMo2O8", "space_group": "I-4", "property": "orbital make-up of the electronic states", "method": {"name": "r²SCAN, with Löwdin's projections of the states", "program": "our DFT code", "known_error": "In our tests on 61 crystals, our DFT code and VASP agreed within 0.05 eV on a centre and 1 point on a share nine times in ten, but another choice of orbitals often changes a share by 10 to 60% of itself, and typically moves a centre by 0.1 eV, or by 0.3 for an early metal's d and 0.7 for a metal's p."}, "notes": ["Our DFT code projects the states on free atoms' orbitals, made orthogonal by Löwdin's method, and our own script averages over energy, so counts and shares are approximate.", "A shell's centre is the mean energy of the middle 80% of its filled states, over all its element's atoms, and its marks are the means around their 10% and 90% points. Its count includes its share of the bonds, so a formally empty shell has one too.", "What a shell has below the lowest energy that is counted, as in the 2s bands of N, O and F, is left out, so its count can be short.", "Energies are from the valence-band top, and states are counted down to −12 eV. A shell may have gaps between its marks, so its centre is a mean and needn't be a level. Weight in a distant band can pull a mark far out, and the centre too.", "In reality the 5f states of Cm are much changed by spin–orbit coupling and by correlation, which are left out, so their figures are only a rough guide.", "The shares of the highest filled and the lowest empty state are means over any states that are degenerate with them. Those within 0.3 eV can differ, since a flatter band nearby can outweigh that state.", "The rest of the states lies in shells that aren't named, such as most elements' outer s, or in no orbital, as between the atoms. Most metals' empty p shells aren't projected on, so their neighbours' counts and shares take in part of that weight.", "The d shell of Cm is wide enough to take in part of the neighbours' states, so its weight in the filled states can be too high.", "The remaining notes are on the crystal's structure and ground state.", "Nearly all the compounds of Cm from which the hull is built are copies of like elements' compounds, so a missing competing phase is likelier than usual.", "In a wide-gap oxide of Ti, V, Nb, Ta, Mo or W, the gap in r²SCAN is typically 0 to 15% below the measured edge of absorption, by our tests.", "With spin–orbit coupling a gap in r²SCAN is usually too narrow, so it needn't be nearer the real one than the gap without.", "r²SCAN can choose the wrong magnetic order, or give one to a crystal that really has none."], "structure": {"cell": {"a": 5.219, "c": 11.263}, "sites": [["Li", "2a", 0, 0, 0], ["Cm", "2c", 0, 0.5, 0.25], ["Mo", "2b", 0, 0, 0.5], ["Mo", "2d", 0, 0.5, 0.75], ["O", "8g", 0.152, 0.2554, 0.8346], ["O", "8g", 0.1518, 0.7602, 0.4129]], "relaxed_in": "r²SCAN", "starting_structure": "a guess, made by putting other elements into another crystal's structure, with its cell estimated from like compounds, by learned potentials and a fit to DFT's volumes"}, "values": {"filled_shells": {"Cm 6d": {"electrons_per_atom": 1.1, "centre_eV": -3.61, "lower_mark_eV": -5.2, "upper_mark_eV": -1.4}, "Cm 5f": {"electrons_per_atom": 7.1, "centre_eV": -0.57, "lower_mark_eV": -2.0, "upper_mark_eV": -0.2}, "Mo 4d": {"electrons_per_atom": 3.4, "centre_eV": -4.42, "lower_mark_eV": -5.2, "upper_mark_eV": -3.0}, "O 2p": {"electrons_per_atom": 4.7, "centre_eV": -2.68, "lower_mark_eV": -4.9, "upper_mark_eV": -0.9}}, "shares_within_0.3_eV_of_the_valence_band_top_percent": {"Cm 5f": 69, "O 2p": 27, "Mo 4d": 1, "Cm 6d": 1, "the rest": 2}, "shares_within_0.3_eV_of_the_conduction_band_bottom_percent": {"Mo 4d": 58, "O 2p": 27, "Cm 6d": 6, "Cm 5f": 3, "the rest": 7}, "shares_of_the_highest_filled_state_percent": {"Cm 5f": 66, "O 2p": 30, "Mo 4d": 1, "Cm 6d": 1, "the rest": 2}, "shares_of_the_lowest_empty_state_percent": {"Mo 4d": 60, "O 2p": 23, "Cm 6d": 6, "the rest": 11}}, "ground_state": {"method": "r²SCAN", "program": "our DFT code", "energy_above_hull_meV_per_atom": 8, "magnetic_order": "antiferromagnetic"}, "run_times": {"this_property": ["Our DFT code, r²SCAN single point with density of states (24 atoms, 4×4×4 k-mesh, 648-point k-mesh for the density of states, spin-polarised): 2.5 min on 16 vCPUs (Intel Xeon)."]}}